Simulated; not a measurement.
{"series": "Wet etching by OH⁻, with 4 further water molecules: Si–SiH₃, with H or OH on the centre", "what_changes": "the number of OH groups on the centre", "about": "These values are gathered from the members' own records, and the series may have further members that aren't given here. A pair of members is compared in the methods that have both. The methods disagree on it if two put it in opposite orders, each by more than any stated margin, and it's otherwise too close to tell if one is within that margin. Signs are counted likewise. A percentage is null where the mean size is within the margin. Agreement between methods doesn't show that they're right.", "quantities": [{"quantity": "the free-energy barrier at 25 °C, in kJ/mol, as the largest rise from the separate reactants, their complex or an intermediate", "methods_and_checks": ["Each cluster is a free molecule, whose name gives the bond that breaks after a dash, or as atoms 1 and 2 of its SMILES, and one step's rate isn't a film's etch rate. The functionals' values are def2-TZVPD single points by PySCF 2.15.1, in SMD water unless another continuum is named, on B3LYP-D4's structures, which a learned potential proposed, and with B3LYP-D4's vibrations. Any CCSD(T) is Psi4 1.11's DLPNO, with MP2's correction to the basis limit and ωB97M-V's solvation. The separate reactants are the cluster alone, and the etchant with its waters, each at 1 mol/L but for water, which is pure. Every method's barrier is along the path whose top is the lowest found by ωB97M-V, though it may start from a minimum beside that path, and every method's highest free energy is on that same path, which needn't be the lowest by the other methods. These calculations missed their check against measurements. ωB97M-V's barriers are 13 kJ/mol (17%) off on average for molecules in water, and order 49 of 53 clearly different pairs rightly, but its differences are about as far off as the measured ones are large. Against films' etch rates it's 27 kJ/mol (30%) off for Si, Ge and their compounds, and 44 (54%) too low for metals' oxides. It orders only 24 of 35 clear pairs of films rightly, and wrongly makes nitride faster than silica in dilute HF, and Ge slower than Si in H₂O₂.", "Water's own path also runs in such a bath, so a barrier above water's doesn't mean that this etchant slows the step."], "members": [{"member": "SiH₃–SiH₃", "note": "Associative.", "ωB97M-V": 49.9, "PBE0-D3(BJ)": 53.0, "r²SCAN-D4": 55.4, "LC-ωPBE-D3(BJ)": 67.4, "CCSD(T)": 58.8, "ωB97M-V in C-PCM": 41.3}, {"member": "Si(OH)₃–SiH₃", "note": "Associative.", "ωB97M-V": 52.4, "PBE0-D3(BJ)": 59.1, "r²SCAN-D4": 55.6, "LC-ωPBE-D3(BJ)": 57.2, "CCSD(T)": 59.1, "ωB97M-V in C-PCM": 53.1}], "agreement": {"margin": 4.0, "all methods": {"on_each_member's_sign": {"agree": 2, "disagree": 0}, "on_each_pair's_order": {"agree": 0, "disagree": 1}}, "PBE0-D3(BJ) against ωB97M-V": {"on_each_member's_sign": {"agree": 2, "disagree": 0}, "on_each_pair's_order": {"agree": 0, "disagree": 0, "too_close_to_tell": 1}, "mean_difference": 4.9, "mean_absolute_difference_as_percent_of_the_mean_size": 9.6, "mean_absolute_difference_in_changes_between_members_as_percent_of_their_mean_size": null}, "r²SCAN-D4 against ωB97M-V": {"on_each_member's_sign": {"agree": 2, "disagree": 0}, "on_each_pair's_order": {"agree": 0, "disagree": 0, "too_close_to_tell": 1}, "mean_difference": 4.35, "mean_absolute_difference_as_percent_of_the_mean_size": 8.5, "mean_absolute_difference_in_changes_between_members_as_percent_of_their_mean_size": null}, "LC-ωPBE-D3(BJ) against ωB97M-V": {"on_each_member's_sign": {"agree": 2, "disagree": 0}, "on_each_pair's_order": {"agree": 0, "disagree": 0, "too_close_to_tell": 1}, "mean_difference": 11.2, "mean_absolute_difference_as_percent_of_the_mean_size": 21.8, "mean_absolute_difference_in_changes_between_members_as_percent_of_their_mean_size": null}, "CCSD(T) against ωB97M-V": {"on_each_member's_sign": {"agree": 2, "disagree": 0}, "on_each_pair's_order": {"agree": 0, "disagree": 0, "too_close_to_tell": 1}, "mean_difference": 7.8, "mean_absolute_difference_as_percent_of_the_mean_size": 15.2, "mean_absolute_difference_in_changes_between_members_as_percent_of_their_mean_size": null}, "ωB97M-V in C-PCM against ωB97M-V": {"on_each_member's_sign": {"agree": 2, "disagree": 0}, "on_each_pair's_order": {"agree": 0, "disagree": 0, "too_close_to_tell": 1}, "mean_difference": -3.95, "mean_absolute_difference_as_percent_of_the_mean_size": 9.1, "mean_absolute_difference_in_changes_between_members_as_percent_of_their_mean_size": null}}}, {"quantity": "the path's highest free energy above the separate reactants at 25 °C, in kJ/mol", "methods_and_checks": ["Each cluster is a free molecule, whose name gives the bond that breaks after a dash, or as atoms 1 and 2 of its SMILES, and one step's rate isn't a film's etch rate. The functionals' values are def2-TZVPD single points by PySCF 2.15.1, in SMD water unless another continuum is named, on B3LYP-D4's structures, which a learned potential proposed, and with B3LYP-D4's vibrations. Any CCSD(T) is Psi4 1.11's DLPNO, with MP2's correction to the basis limit and ωB97M-V's solvation. The separate reactants are the cluster alone, and the etchant with its waters, each at 1 mol/L but for water, which is pure. Every method's barrier is along the path whose top is the lowest found by ωB97M-V, though it may start from a minimum beside that path, and every method's highest free energy is on that same path, which needn't be the lowest by the other methods. These calculations missed their check against measurements. ωB97M-V's barriers are 13 kJ/mol (17%) off on average for molecules in water, and order 49 of 53 clearly different pairs rightly, but its differences are about as far off as the measured ones are large. Against films' etch rates it's 27 kJ/mol (30%) off for Si, Ge and their compounds, and 44 (54%) too low for metals' oxides. It orders only 24 of 35 clear pairs of films rightly, and wrongly makes nitride faster than silica in dilute HF, and Ge slower than Si in H₂O₂.", "Water's own path also runs in such a bath, so a barrier above water's doesn't mean that this etchant slows the step."], "members": [{"member": "SiH₃–SiH₃", "ωB97M-V": 49.9, "PBE0-D3(BJ)": 53.0, "r²SCAN-D4": 55.4, "LC-ωPBE-D3(BJ)": 67.4, "CCSD(T)": 58.8, "ωB97M-V in C-PCM": 41.3}, {"member": "Si(OH)₃–SiH₃", "ωB97M-V": 36.6, "PBE0-D3(BJ)": 37.4, "r²SCAN-D4": 33.2, "LC-ωPBE-D3(BJ)": 44.3, "CCSD(T)": 44.6, "ωB97M-V in C-PCM": 28.7}], "agreement": {"margin": 4.0, "all methods": {"on_each_member's_sign": {"agree": 2, "disagree": 0}, "on_each_pair's_order": {"agree": 1, "disagree": 0}}, "PBE0-D3(BJ) against ωB97M-V": {"on_each_member's_sign": {"agree": 2, "disagree": 0}, "on_each_pair's_order": {"agree": 1, "disagree": 0}, "mean_difference": 1.95, "mean_absolute_difference_as_percent_of_the_mean_size": 4.5, "mean_absolute_difference_in_changes_between_members_as_percent_of_their_mean_size": 17.3}, "r²SCAN-D4 against ωB97M-V": {"on_each_member's_sign": {"agree": 2, "disagree": 0}, "on_each_pair's_order": {"agree": 1, "disagree": 0}, "mean_difference": 1.05, "mean_absolute_difference_as_percent_of_the_mean_size": 10.3, "mean_absolute_difference_in_changes_between_members_as_percent_of_their_mean_size": 66.9}, "LC-ωPBE-D3(BJ) against ωB97M-V": {"on_each_member's_sign": {"agree": 2, "disagree": 0}, "on_each_pair's_order": {"agree": 1, "disagree": 0}, "mean_difference": 12.6, "mean_absolute_difference_as_percent_of_the_mean_size": 29.1, "mean_absolute_difference_in_changes_between_members_as_percent_of_their_mean_size": 73.7}, "CCSD(T) against ωB97M-V": {"on_each_member's_sign": {"agree": 2, "disagree": 0}, "on_each_pair's_order": {"agree": 1, "disagree": 0}, "mean_difference": 8.45, "mean_absolute_difference_as_percent_of_the_mean_size": 19.5, "mean_absolute_difference_in_changes_between_members_as_percent_of_their_mean_size": 6.8}, "ωB97M-V in C-PCM against ωB97M-V": {"on_each_member's_sign": {"agree": 2, "disagree": 0}, "on_each_pair's_order": {"agree": 1, "disagree": 0}, "mean_difference": -8.25, "mean_absolute_difference_as_percent_of_the_mean_size": 19.1, "mean_absolute_difference_in_changes_between_members_as_percent_of_their_mean_size": 5.3}}}]}